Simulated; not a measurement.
{"material": "R-3m CuRhO₂(01-12) on Pbam PbZrO₃(001)", "family": "junctions of semiconductors and insulators", "design": {"substrate": "PbZrO3", "film": "CuRhO2", "fit": 1}, "method": "One abrupt interface between two stoichiometric slabs in vacuum, at 0 K, with the film strained to the substrate. Indices are on the axes of each space group's standard setting. Each crystal was relaxed beforehand in r²SCAN+rVV10 in VASP. The learned potential PET-MAD ranked its faces and endings, and with D3 chose the arrangement, and but for magnetic metals and some other magnets set the film's thinning and inner displacements and each slab's far face, which DFT holds as they are. r²SCAN+rVV10 in our DFT code (PAW, 480 eV, dipole correction) relaxed up to 6 Å on each side of the interface, and the same atoms of each slab alone, for up to three pairs of endings. The values are those of the pair with the highest work of separation less the cost of its two cuts, which is the potential's less what the bare slabs gain in DFT. Band edges are those of the unstrained bulk crystals in HSE06, plus any spin–orbit shift from r²SCAN in VASP, lined up by the atoms' potentials in each slab's middle, and followed to the interface along any field there.", "check_against_measurements": {"summary": "The valence offsets were compared with published measurements on 103 pairs, whatever face was measured, and the conduction offsets on 40, many of them derived from measured gaps. They were 0.91 and 0.93 eV off (root mean square). Half of the valence offsets were within 0.38 eV, but 19 missed by over 1 eV, and the worst by 3.9 eV. Sorted afterwards, those with a face that is said to be made neutral by a partly filled plane, or with a warning of a field, did no better than predicting no change, and those with a gap of over 6 eV were about 1.2 eV off. The work and the dipole are unchecked. About a fifth of the library was added after this comparison: most of its magnets, ordered alloys and semimetals, every crystal of over 24 atoms, and those with Pr, Nd or a noble gas.", "properties": {"valence offset": {"bar": "missed, with a mean error in a change of 0.92 eV, against a bar of 0.35 and 1.76 for predicting no change", "least_change_taken_as_resolved": "0.95 eV"}, "conduction offset": {"bar": "missed, with a mean error in a change of 0.70 eV, against a bar of 0.35 and 1.42 for predicting no change", "least_change_taken_as_resolved": "0.95 eV"}}}, "known_limit": "Our DFT code often warns that a k-mesh, which is shifted off Γ, lacks the crystal's symmetry. For 107 bulk crystals with that warning, the HSE06 gaps were within 0.1 eV of VASP's. Its effect on the slabs is untested.", "warnings": ["Only those faces of PbZrO₃ that have small cells were tried, so it may have one of lower energy.", "Nothing tests how far the two crystals would react in time, or whether this interface could be grown. Other faces, endings or oxygen contents can give very different values."], "substrate": {"formula": "PbZrO3", "space_group": "Pbam", "lattice_lengths_A": [5.88, 11.804, 8.193], "face": "(001)", "cells_in_the_ending": 1, "outer_planes_before_relaxing": "O₄, Zr₄O₄ at 0.5 Å, Pb₄O₄ at 2.4 Å", "on_the_relaxed_bare_face": "each element's outermost atom lies at a depth of 0.0 Å for O, 0.4 Å for Zr and 2.2 Å for Pb", "hse06_gap_eV": 3.53, "r2scan_rvv10_gap_without_spin_orbit_coupling_eV": 3.12, "spin_orbit_coupling_included": true, "bare_ionisation_energy_eV": 5.81, "bare_electron_affinity_eV": 2.28}, "film": {"formula": "CuRhO2", "space_group": "R-3m", "lattice_lengths_A": [3.072, 3.072, 17.074], "face": "(01-12)", "cells_in_the_ending": 1, "outer_planes_before_relaxing": "O, CuRh at 0.5 Å, O at 1.1 Å, O at 2.5 Å", "on_the_relaxed_bare_face": "each element's outermost atom lies at a depth of 0.0 Å for O, 0.5 Å for Rh and 0.7 Å for Cu", "note": "The lattice lengths are the unstrained crystal's, and the bare levels the strained film's.", "hse06_gap_eV": 2.29, "r2scan_rvv10_gap_without_spin_orbit_coupling_eV": 1.0, "spin_orbit_coupling_included": true, "bare_ionisation_energy_eV": 5.94, "bare_electron_affinity_eV": 3.65}, "fit": "4 cells of CuRhO₂(01-12) on 1 of PbZrO₃(001), with [01-1-1] along [100], in 69.4 Å² and 264 atoms; the film is strained by −1.4% and −3.9% in the plane and +2.7% along its normal", "values": {"valence_offset_eV": 0.91, "conduction_offset_eV": -0.33, "work_of_separation_J_per_m2": 1.91, "shortest_distance_across_A": 2.09, "interface_dipole_eV": 1.03, "alignment": "straddling (type I), with the lower conduction edge in CuRhO₂ and the higher valence edge in CuRhO₂"}, "standard_errors": {"valence_offset_eV": 0.06, "conduction_offset_eV": 0.06, "interface_dipole_eV": 0.08}, "definitions": {"valence_offset_eV": "The film's valence edge less the substrate's.", "conduction_offset_eV": "The film's conduction edge less the substrate's.", "work_of_separation_J_per_m2": "The energy to part the interface into two relaxed slabs, with the film still strained.", "shortest_distance_across_A": "The shortest distance between an atom of the substrate and one of the film.", "interface_dipole_eV": "How far joining raises the film's levels against the substrate's, from where a common vacuum level puts them.", "standard_errors": "Rough allowances for tied endings, a field in a slab, charge in r²SCAN's bands or a semimetal's gap on the k-mesh. They aren't statistical, and leave out the method's own error."}, "search": ["the learned potential PET-MAD, with D3's dispersion, relaxed 30 placings of 3 pairs of endings, and has a work of separation of 1.86 J/m² for this one", "PbZrO₃ ends, before relaxing and in one cell of its face, in O₄, Zr₄O₄ at 0.5 Å, Pb₄O₄ at 2.4 Å", "CuRhO₂ ends, before relaxing and in one cell of its face, in O, CuRh at 0.5 Å, O at 1.1 Å, O at 2.5 Å"], "other_endings": ["in the same DFT with PbZrO₃ ending in Zr₄O₄, O₄ at 0.5 Å, Pb₄O₄ at 2.3 Å, which ranks 0.01 J/m² behind: valence offset +1.03 eV, conduction offset −0.21 eV, dipole +1.19 eV and work of separation 1.91 J/m², with a bare ionisation energy of 5.78 eV for PbZrO₃ and Rh–O nearest across (its joined cell's furthest atom, of O, moved 0.71 Å)", "in the same DFT with PbZrO₃ ending in Pb₄O₄, Zr₄O₄ at 1.9 Å, O₄ at 2.3 Å, which ranks 0.85 J/m² behind: valence offset +1.07 eV, conduction offset −0.17 eV, dipole +1.64 eV and work of separation 1.06 J/m², with a bare ionisation energy of 5.37 eV for PbZrO₃ and Rh–O nearest across (its joined cell's furthest atom, of Pb, moved 0.55 Å)", "another pair of endings ties with the first, in this ranking or in the potential's alone, so its values could have come first"], "bonding": "shortest distance across 2.09 Å (Rh–O, the film's atom first); contacts within 1.17 times their covalent radii and 0.7 Å of both atoms' shortest: Rh–O 5.8 per nm² at 2.09–2.14 Å, O–Zr 2.9 per nm² at 2.09–2.11 Å, Cu–Zr 2.9 per nm² at 2.93–2.98 Å", "structure": {"cell_A": [[5.88, 0.0, 0.0], [0.0, 11.804, 0.0], [0.0, 0.0, 60.48]], "symbols": "Pb Pb Pb Pb O O O O O O O O Zr Zr Zr Zr O O O O Pb Pb Pb Pb O O O O O O O O Zr Zr Zr Zr O O O O Pb Pb Pb Pb O O O O O O O O Zr Zr Zr Zr O O O O Pb Pb Pb Pb O O O O O O O O Zr Zr Zr Zr O O O O Pb Pb Pb Pb O O O O O O O O Zr Zr Zr Zr O O O O Pb Pb Pb Pb O O O O O O O O Zr Zr Zr Zr O O O O O Cu Rh O O Cu Rh O O Cu Rh O O Cu Rh O O Cu Rh O O Cu Rh O O Cu Rh O O Cu Rh O O Cu Rh O O Cu Rh O O Cu Rh O O Cu Rh O O Cu Rh O O Cu Rh O O Cu Rh O O Cu Rh O O Cu Rh O O Cu Rh O O Cu Rh O O Cu Rh O O Cu Rh O O Cu Rh O O Cu Rh O O Cu Rh O O Cu Rh O O Cu Rh O O Cu Rh O O Cu Rh O O Cu Rh O O Cu Rh O O Cu Rh O O Cu Rh O O Cu Rh O O Cu Rh O O Cu Rh O O Cu Rh O", "substrate_atoms": 120, "positions_from_the_learned_potential_A": [[0.82, 1.59, 6.91], [4.79, 10.03, 7.25], [3.76, 4.32, 6.91], [1.85, 7.67, 7.25], [1.24, 9.85, 7.21], [4.61, 2.26, 7.38], [4.18, 7.85, 7.21], [1.67, 3.64, 7.38], [0.28, 0.32, 8.8], [3.23, 5.58, 8.81], [0.26, 6.09, 9.05], [3.19, 11.62, 9.04], [4.49, 7.27, 9.18], [1.43, 4.41, 9.31], [4.36, 1.49, 9.31], [1.54, 10.44, 9.18], [5.47, 9.19, 9.32], [0.03, 3.01, 9.82], [2.97, 2.89, 9.82], [2.53, 8.52, 9.32], [1.24, 1.54, 11.3], [4.63, 10.25, 11.31], [4.18, 4.36, 11.3], [1.69, 7.46, 11.31], [1.18, 10.56, 11.24], [4.71, 1.02, 11.32], [4.12, 7.15, 11.24], [1.77, 4.88, 11.32], [0.18, 2.82, 13.09], [5.7, 8.99, 13.09], [2.76, 8.72, 13.09], [3.12, 3.09, 13.09], [1.42, 4.43, 13.35], [4.46, 7.37, 13.35], [1.52, 10.34, 13.35], [4.36, 1.47, 13.35], [0.0, 5.9, 13.53], [2.94, 0.0, 13.53], [0.0, 0.0, 13.74], [2.94, 5.9, 13.74], [1.19, 1.45, 15.4], [4.69, 10.35, 15.4], [4.13, 4.45, 15.4], [1.75, 7.35, 15.4], [1.32, 9.95, 15.4], [4.56, 1.86, 15.4], [4.26, 7.76, 15.4], [1.62, 4.04, 15.4], [0.0, 0.0, 17.05], [2.94, 5.9, 17.05], [0.0, 5.9, 17.26], [2.94, 0.0, 17.26], [4.46, 7.37, 17.44], [1.42, 4.43, 17.44], [4.36, 1.47, 17.44], [1.52, 10.34, 17.44], [5.7, 8.99, 17.71], [0.18, 2.82, 17.71], [3.12, 3.09, 17.71], [2.76, 8.72, 17.71], [1.23, 1.52, 19.49], [4.65, 10.28, 19.49], [4.17, 4.38, 19.49], [1.71, 7.42, 19.49], [1.18, 10.69, 19.49], [4.7, 1.11, 19.49], [4.12, 7.01, 19.49], [1.76, 4.79, 19.49], [0.18, 2.82, 21.28], [5.7, 8.99, 21.28], [2.76, 8.72, 21.28], [3.12, 3.09, 21.28], [1.42, 4.43, 21.54], [4.46, 7.37, 21.54], [1.52, 10.34, 21.54], [4.36, 1.47, 21.54], [0.0, 5.9, 21.72], [2.94, 0.0, 21.72], [0.0, 0.0, 21.93], [2.94, 5.9, 21.93], [1.19, 1.45, 23.59], [4.69, 10.35, 23.59], [4.13, 4.45, 23.59], [1.75, 7.35, 23.59], [1.32, 9.95, 23.59], [4.56, 1.86, 23.59], [4.26, 7.76, 23.59], [1.62, 4.04, 23.59], [0.0, 0.0, 25.25], [2.94, 5.9, 25.25], [5.86, 5.88, 25.77], [2.93, 11.8, 25.34], [4.4, 7.45, 25.64], [1.49, 4.39, 25.63], [4.33, 1.48, 25.62], [1.53, 10.35, 25.61], [5.78, 8.94, 26.0], [0.16, 2.83, 25.98], [3.14, 3.12, 25.72], [2.74, 8.7, 25.7], [1.25, 1.58, 27.8], [4.47, 10.42, 27.99], [4.45, 4.55, 27.58], [1.41, 7.53, 27.57], [1.79, 10.4, 27.75], [4.24, 1.23, 27.68], [3.97, 7.14, 27.68], [1.9, 4.53, 27.74], [0.06, 2.94, 29.26], [0.0, 8.85, 29.28], [2.96, 8.87, 30.08], [2.92, 2.97, 30.1], [1.45, 4.52, 29.66], [4.43, 7.34, 29.65], [1.46, 10.34, 29.69], [4.39, 1.56, 29.68], [0.02, 5.92, 29.34], [2.99, 11.77, 30.1], [0.05, 0.03, 29.39], [2.94, 5.89, 30.18], [2.14, 7.35, 53.57], [0.51, 7.35, 52.81], [3.32, 8.82, 53.01], [4.63, 7.35, 52.38], [2.9, 8.83, 51.05], [1.16, 8.83, 50.51], [4.13, 7.35, 50.41], [5.36, 8.83, 49.79], [3.64, 7.36, 48.41], [1.95, 7.35, 47.79], [4.89, 8.83, 47.8], [0.25, 7.35, 47.18], [4.43, 8.83, 45.8], [2.73, 8.83, 45.18], [5.67, 7.35, 45.19], [1.03, 8.83, 44.57], [5.21, 7.36, 43.2], [3.51, 7.35, 42.57], [0.57, 8.83, 42.58], [1.81, 7.35, 41.96], [0.11, 8.83, 40.59], [4.29, 8.83, 39.96], [1.35, 7.35, 39.97], [2.59, 8.83, 39.35], [0.89, 10.31, 37.98], [5.07, 7.35, 37.36], [2.13, 8.83, 37.36], [3.37, 7.35, 36.74], [1.63, 8.83, 35.38], [5.82, 8.82, 34.7], [2.88, 7.36, 34.76], [4.1, 8.84, 34.09], [2.33, 10.31, 32.76], [0.6, 7.36, 32.5], [3.58, 8.85, 32.12], [4.87, 7.36, 31.72], [2.14, 10.3, 53.57], [0.51, 10.3, 52.81], [3.32, 11.78, 53.01], [4.63, 10.3, 52.38], [2.9, 11.78, 51.05], [1.16, 11.78, 50.51], [4.13, 10.3, 50.41], [5.36, 11.78, 49.79], [3.64, 10.31, 48.41], [1.95, 10.3, 47.79], [4.89, 11.78, 47.8], [0.25, 10.3, 47.18], [4.43, 11.78, 45.8], [2.73, 11.78, 45.18], [5.67, 10.31, 45.19], [1.03, 11.78, 44.57], [5.21, 10.31, 43.2], [3.51, 10.3, 42.57], [0.57, 11.78, 42.58], [1.81, 10.3, 41.96], [0.11, 11.78, 40.59], [4.29, 11.78, 39.96], [1.35, 10.31, 39.97], [2.59, 11.78, 39.35], [0.89, 1.45, 37.98], [5.07, 10.3, 37.36], [2.13, 11.78, 37.36], [3.37, 10.3, 36.74], [1.63, 11.78, 35.38], [5.82, 11.79, 34.71], [2.87, 10.31, 34.75], [4.1, 11.78, 34.1], [2.36, 1.45, 32.8], [0.54, 10.3, 32.48], [3.59, 11.77, 32.13], [4.84, 10.3, 31.64], [2.14, 1.45, 53.57], [0.51, 1.44, 52.81], [3.32, 2.92, 53.01], [4.63, 1.45, 52.38], [2.9, 2.93, 51.05], [1.16, 2.93, 50.51], [4.13, 1.45, 50.41], [5.36, 2.93, 49.79], [3.64, 1.45, 48.41], [1.95, 1.45, 47.79], [4.89, 2.93, 47.8], [0.25, 1.45, 47.18], [4.43, 2.93, 45.8], [2.73, 2.92, 45.18], [5.67, 1.45, 45.19], [1.03, 2.92, 44.57], [5.21, 1.45, 43.2], [3.51, 1.45, 42.57], [0.57, 2.93, 42.58], [1.81, 1.45, 41.96], [0.11, 2.93, 40.59], [4.29, 2.92, 39.96], [1.35, 1.45, 39.97], [2.59, 2.92, 39.35], [0.89, 4.41, 37.98], [5.07, 1.45, 37.36], [2.13, 2.93, 37.36], [3.37, 1.45, 36.74], [1.63, 2.92, 35.38], [5.82, 2.91, 34.7], [2.88, 1.45, 34.75], [4.1, 2.93, 34.1], [2.33, 4.41, 32.78], [0.61, 1.46, 32.49], [3.58, 2.95, 32.13], [4.87, 1.46, 31.71], [2.14, 4.4, 53.57], [0.51, 4.4, 52.81], [3.32, 5.87, 53.01], [4.63, 4.4, 52.38], [2.9, 5.88, 51.05], [1.16, 5.88, 50.51], [4.13, 4.4, 50.41], [5.36, 5.88, 49.79], [3.64, 4.41, 48.41], [1.95, 4.4, 47.79], [4.89, 5.88, 47.8], [0.25, 4.4, 47.18], [4.43, 5.88, 45.8], [2.73, 5.87, 45.18], [5.67, 4.4, 45.19], [1.03, 5.88, 44.57], [5.21, 4.41, 43.2], [3.51, 4.4, 42.57], [0.57, 5.88, 42.58], [1.81, 4.4, 41.96], [0.11, 5.88, 40.59], [4.29, 5.87, 39.96], [1.35, 4.4, 39.97], [2.59, 5.88, 39.35], [0.89, 7.36, 37.98], [5.07, 4.4, 37.36], [2.13, 5.88, 37.36], [3.37, 4.4, 36.74], [1.64, 5.88, 35.38], [5.82, 5.89, 34.72], [2.87, 4.4, 34.76], [4.1, 5.87, 34.13], [2.36, 7.36, 32.8], [0.55, 4.4, 32.48], [3.59, 5.87, 32.15], [4.85, 4.4, 31.66]], "relaxed_positions_A": [[0.82, 1.59, 6.91], [4.79, 10.03, 7.25], [3.76, 4.32, 6.91], [1.85, 7.67, 7.25], [1.24, 9.85, 7.21], [4.61, 2.26, 7.38], [4.18, 7.85, 7.21], [1.67, 3.64, 7.38], [0.28, 0.32, 8.8], [3.23, 5.58, 8.81], [0.26, 6.09, 9.05], [3.19, 11.62, 9.04], [4.49, 7.27, 9.18], [1.43, 4.41, 9.31], [4.36, 1.49, 9.31], [1.54, 10.44, 9.18], [5.47, 9.19, 9.32], [0.03, 3.01, 9.82], [2.97, 2.89, 9.82], [2.53, 8.52, 9.32], [1.24, 1.54, 11.3], [4.63, 10.25, 11.31], [4.18, 4.36, 11.3], [1.69, 7.46, 11.31], [1.18, 10.56, 11.24], [4.71, 1.02, 11.32], [4.12, 7.15, 11.24], [1.77, 4.88, 11.32], [0.18, 2.82, 13.09], [5.7, 8.99, 13.09], [2.76, 8.72, 13.09], [3.12, 3.09, 13.09], [1.42, 4.43, 13.35], [4.46, 7.37, 13.35], [1.52, 10.34, 13.35], [4.36, 1.47, 13.35], [0.0, 5.9, 13.53], [2.94, 0.0, 13.53], [0.0, 0.0, 13.74], [2.94, 5.9, 13.74], [1.19, 1.45, 15.4], [4.69, 10.35, 15.4], [4.13, 4.45, 15.4], [1.75, 7.35, 15.4], [1.32, 9.95, 15.4], [4.56, 1.86, 15.4], [4.26, 7.76, 15.4], [1.62, 4.04, 15.4], [0.0, 0.0, 17.05], [2.94, 5.9, 17.05], [0.0, 5.9, 17.26], [2.94, 0.0, 17.26], [4.46, 7.37, 17.44], [1.42, 4.43, 17.44], [4.36, 1.47, 17.44], [1.52, 10.34, 17.44], [5.7, 8.99, 17.71], [0.18, 2.82, 17.71], [3.12, 3.09, 17.71], [2.76, 8.72, 17.71], [1.23, 1.52, 19.49], [4.65, 10.28, 19.49], [4.17, 4.38, 19.49], [1.71, 7.42, 19.49], [1.18, 10.69, 19.49], [4.7, 1.11, 19.49], [4.12, 7.01, 19.49], [1.76, 4.79, 19.49], [0.18, 2.82, 21.28], [5.7, 8.99, 21.28], [2.76, 8.72, 21.28], [3.12, 3.09, 21.28], [1.42, 4.43, 21.54], [4.46, 7.37, 21.54], [1.52, 10.34, 21.54], [4.36, 1.47, 21.54], [0.0, 5.9, 21.72], [2.94, 0.0, 21.72], [0.0, 0.0, 21.93], [2.94, 5.9, 21.93], [1.19, 1.45, 23.59], [4.69, 10.35, 23.59], [4.13, 4.45, 23.59], [1.75, 7.35, 23.59], [1.32, 9.95, 23.59], [4.56, 1.86, 23.59], [4.26, 7.76, 23.59], [1.62, 4.04, 23.59], [0.0, 0.0, 25.25], [2.94, 5.9, 25.25], [5.86, 5.89, 25.79], [2.93, 11.8, 25.35], [4.39, 7.45, 25.65], [1.48, 4.39, 25.64], [4.33, 1.47, 25.62], [1.52, 10.34, 25.62], [5.76, 8.95, 26.0], [0.17, 2.83, 25.98], [3.16, 3.13, 25.72], [2.73, 8.7, 25.69], [1.22, 1.56, 27.82], [4.43, 10.42, 28.01], [4.43, 4.53, 27.58], [1.38, 7.49, 27.59], [1.78, 10.4, 27.75], [4.28, 1.24, 27.68], [3.96, 7.15, 27.68], [1.9, 4.55, 27.74], [0.05, 2.94, 29.27], [-0.01, 8.85, 29.28], [2.95, 8.88, 30.07], [2.91, 2.97, 30.09], [1.43, 4.52, 29.65], [4.4, 7.34, 29.66], [1.42, 10.33, 29.7], [4.37, 1.55, 29.69], [0.02, 5.93, 29.32], [2.99, 11.76, 30.08], [0.05, 0.03, 29.42], [2.92, 5.89, 30.17], [2.17, 7.35, 53.56], [0.54, 7.34, 52.8], [3.35, 8.82, 53.0], [4.66, 7.35, 52.37], [2.93, 8.83, 51.04], [1.19, 8.83, 50.5], [4.16, 7.35, 50.4], [5.39, 8.83, 49.78], [3.67, 7.36, 48.4], [1.98, 7.35, 47.78], [4.92, 8.83, 47.79], [0.28, 7.35, 47.17], [4.46, 8.83, 45.79], [2.76, 8.82, 45.17], [5.7, 7.35, 45.18], [1.06, 8.83, 44.56], [5.24, 7.36, 43.18], [3.54, 7.35, 42.56], [0.6, 8.83, 42.57], [1.84, 7.35, 41.95], [0.14, 8.83, 40.58], [4.32, 8.82, 39.95], [1.38, 7.35, 39.96], [2.62, 8.83, 39.34], [0.92, 10.31, 37.97], [5.1, 7.35, 37.34], [2.16, 8.83, 37.35], [3.4, 7.35, 36.73], [1.66, 8.83, 35.37], [5.84, 8.83, 34.71], [2.91, 7.35, 34.74], [4.13, 8.83, 34.08], [2.34, 10.31, 32.76], [0.63, 7.35, 32.47], [3.6, 8.85, 32.11], [4.89, 7.35, 31.72], [2.17, 10.3, 53.56], [0.54, 10.3, 52.8], [3.35, 11.77, 53.0], [4.66, 10.3, 52.37], [2.93, 11.78, 51.04], [1.19, 11.78, 50.5], [4.16, 10.3, 50.4], [5.39, 11.78, 49.78], [3.67, 10.31, 48.4], [1.98, 10.3, 47.78], [4.92, 11.78, 47.79], [0.28, 10.3, 47.17], [4.46, 11.78, 45.79], [2.76, 11.77, 45.17], [5.7, 10.3, 45.18], [1.06, 11.78, 44.56], [5.24, 10.31, 43.18], [3.54, 10.3, 42.56], [0.6, 11.78, 42.57], [1.84, 10.3, 41.95], [0.14, 11.78, 40.58], [4.32, 11.77, 39.95], [1.38, 10.3, 39.96], [2.62, 11.78, 39.34], [0.92, 1.45, 37.97], [5.1, 10.3, 37.34], [2.16, 11.78, 37.35], [3.4, 10.3, 36.73], [1.66, 11.78, 35.37], [5.84, 11.78, 34.71], [2.89, 10.3, 34.74], [4.13, 11.77, 34.09], [2.38, 1.45, 32.79], [0.54, 10.3, 32.5], [3.61, 11.76, 32.11], [4.85, 10.3, 31.63], [2.17, 1.45, 53.56], [0.54, 1.44, 52.8], [3.35, 2.92, 53.0], [4.66, 1.45, 52.37], [2.93, 2.92, 51.04], [1.19, 2.92, 50.5], [4.16, 1.45, 50.4], [5.39, 2.92, 49.78], [3.67, 1.45, 48.4], [1.98, 1.45, 47.78], [4.92, 2.93, 47.79], [0.28, 1.45, 47.17], [4.46, 2.93, 45.79], [2.76, 2.92, 45.17], [5.7, 1.45, 45.18], [1.06, 2.92, 44.56], [5.24, 1.45, 43.18], [3.54, 1.45, 42.56], [0.6, 2.93, 42.57], [1.84, 1.45, 41.95], [0.14, 2.93, 40.58], [4.32, 2.92, 39.95], [1.38, 1.45, 39.96], [2.62, 2.92, 39.34], [0.92, 4.4, 37.97], [5.1, 1.45, 37.34], [2.16, 2.93, 37.35], [3.4, 1.45, 36.73], [1.66, 2.92, 35.37], [5.84, 2.93, 34.71], [2.91, 1.45, 34.74], [4.13, 2.93, 34.09], [2.34, 4.4, 32.77], [0.63, 1.45, 32.46], [3.6, 2.95, 32.12], [4.89, 1.46, 31.72], [2.17, 4.4, 53.56], [0.54, 4.39, 52.8], [3.35, 5.87, 53.0], [4.66, 4.4, 52.37], [2.93, 5.88, 51.04], [1.19, 5.87, 50.5], [4.16, 4.4, 50.4], [5.39, 5.88, 49.78], [3.67, 4.4, 48.4], [1.98, 4.4, 47.78], [4.92, 5.88, 47.79], [0.28, 4.4, 47.17], [4.46, 5.88, 45.79], [2.76, 5.87, 45.17], [5.7, 4.4, 45.18], [1.06, 5.87, 44.56], [5.24, 4.4, 43.18], [3.54, 4.4, 42.56], [0.6, 5.88, 42.57], [1.84, 4.4, 41.95], [0.14, 5.88, 40.58], [4.32, 5.87, 39.95], [1.38, 4.4, 39.96], [2.62, 5.87, 39.34], [0.92, 7.36, 37.97], [5.1, 4.4, 37.34], [2.16, 5.88, 37.35], [3.4, 4.4, 36.73], [1.67, 5.88, 35.38], [5.85, 5.87, 34.73], [2.9, 4.4, 34.74], [4.13, 5.87, 34.11], [2.38, 7.36, 32.8], [0.55, 4.4, 32.49], [3.6, 5.86, 32.14], [4.85, 4.4, 31.65]], "largest_force_eV_per_A": 0.019}, "run_times": ["structure search with the learned potential PET-MAD and D3 (264 atoms): 605 s on 16 vCPUs (AMD EPYC).", "r²SCAN+rVV10 potentials and edges of a bulk crystal in our DFT code, 2 runs (4 to 40 atoms): 7 to 16 s each on 16 vCPUs (AMD EPYC, Intel Xeon).", "HSE06 band edges of a bulk crystal in our DFT code (40 atoms): 50 s on 60 vCPUs (AMD EPYC).", "HSE06 band edges of a bulk crystal in our DFT code (4 atoms): 7 s on 16 vCPUs (AMD EPYC).", "r²SCAN+rVV10 relaxation of a slab in our DFT code, 8 runs (120 to 264 atoms): 151 to 5,497 s each on 16 vCPUs (Intel Xeon).", "r²SCAN+rVV10 single point of a slab in our DFT code, 7 runs (120 to 264 atoms): 57 to 755 s each on 16 vCPUs (AMD EPYC, Intel Xeon)."]}